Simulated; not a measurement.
{"formula": "K4AtBr3", "space_group": "Cmmm", "property": "orbital make-up of the electronic states", "method": {"name": "r²SCAN+rVV10, with Löwdin's projections of the states", "program": "our DFT code", "known_error": "In our tests on 61 crystals, our DFT code and VASP agreed within 0.05 eV on a centre and 1 point on a share nine times in ten, but another choice of orbitals often changes a share by 10 to 60% of itself, and typically moves a centre by 0.1 eV, or by 0.3 for an early metal's d and 0.7 for a metal's p."}, "notes": ["Our DFT code projects the states on free atoms' orbitals, made orthogonal by Löwdin's method, and our own script averages over energy, so counts and shares are approximate.", "A shell's centre is the mean energy of the middle 80% of its filled states, over all its element's atoms, and its marks are the means around their 10% and 90% points. Its count includes its share of the bonds, so a formally empty shell has one too.", "Energies are from the valence-band top, and states are counted down to −17 eV. A shell may have gaps between its marks, so its centre is a mean and needn't be a level. Weight in a distant band can pull a mark far out, and the centre too.", "The shares of the highest filled and the lowest empty state are means over any states that are degenerate with them. Those within 0.3 eV can differ, since a flatter band nearby can outweigh that state.", "These states are calculated without spin–orbit coupling, which would split At 6p and Br 4p.", "The remaining notes are on the crystal's structure and ground state.", "Nearly all the compounds of At from which the hull is built are copies of like elements' compounds, so a missing competing phase is likelier than usual.", "Spin–orbit coupling, left out unless a result names it, is strong in At. In our r²SCAN tests it raised four astatides' formation energies by 0.2 eV per At atom, lowered KAtF₄'s by as much, and narrowed the astatides' gaps by up to 0.9 eV.", "The gap in r²SCAN+rVV10 is typically 20 to 30% too narrow, by our tests.", "With spin–orbit coupling a gap in r²SCAN+rVV10 is usually too narrow, so it needn't be nearer the real one than the gap without."], "caution": "Some of these results are doubtful; see the notes after them.", "structure": {"cell": {"a": 9.496, "b": 13.424, "c": 4.743}, "sites": [["K", "4g", 0.2333, 0, 0], ["K", "4j", 0, 0.242, 0.5], ["At", "2c", 0.5, 0, 0.5], ["Br", "2d", 0, 0, 0.5], ["Br", "4e", 0.25, 0.25, 0]], "relaxed_in": "r²SCAN+rVV10", "starting_structure": "a guess, made by putting other elements into another crystal's structure, with its cell estimated from like compounds, by learned potentials and a fit to DFT's volumes"}, "values": {"filled_shells": {"K 3p": {"electrons_per_atom": 6.0, "centre_eV": -12.43, "lower_mark_eV": -12.6, "upper_mark_eV": -12.3}, "At 6p": {"electrons_per_atom": 5.7, "centre_eV": -0.55, "lower_mark_eV": -1.2, "upper_mark_eV": -0.2}, "Br 4p": {"electrons_per_atom": 5.8, "centre_eV": -1.41, "lower_mark_eV": -1.9, "upper_mark_eV": -1.0}}, "shares_within_0.3_eV_of_the_valence_band_top_percent": {"At 6p": 94, "Br 4p": 4, "the rest": 2}, "shares_within_0.3_eV_of_the_conduction_band_bottom_percent": {"Br 4p": 1, "At 6p": 1, "the rest": 98}, "shares_of_the_highest_filled_state_percent": {"At 6p": 95, "Br 4p": 4, "the rest": 1}, "shares_of_the_lowest_empty_state_percent": {"the rest": 100}}, "ground_state": {"method": "r²SCAN+rVV10", "program": "our DFT code", "energy_above_hull_meV_per_atom": 16, "magnetic_order": "none"}, "notes_on_the_results": {"notes": ["The highest energy at which K 3p holds most of the states is −12.14 eV, and the next band begins 10.00 eV above that.", "The rest of the states lies in shells that aren't named, such as most elements' outer s, or in no orbital, as between the atoms. At the conduction-band bottom it is so large that the named shells are a poor description. Most metals' empty p shells aren't projected on, so their neighbours' counts and shares take in part of that weight."]}, "run_times": {"this_property": ["Our DFT code, r²SCAN+rVV10 single point with density of states (8 atoms, 96 k-points, 588-point k-mesh for the density of states): 27 s on 16 vCPUs (Intel Xeon)."]}}